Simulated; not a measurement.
{"title": "Ordered monolayers of R–SH (R = octyl) on bare Nb(110)", "method": "Plane-wave PAW DFT in VASP 6.6.1, at 0 K with no vibrations. rev-vdW-DF2 relaxed the structures, and r²SCAN+rVV10, optB88-vdW and BEEF-vdW are single points on those. The three vdW-DFs use VASP's recommended PAW datasets at 500 eV, and r²SCAN+rVV10 harder ones at 600 eV. The single points have real-space projectors, a dipole correction and on a metal a finer mesh of k-points than the relaxations. Smearing is Gaussian, of 0.15 eV on a metal and otherwise 0.03, and energies are extrapolated to none. At each density, rigid molecules with extended chains were packed from random starts, the learned potential PET-MAD-S with D3 relaxed and varied the best of those, and DFT relaxed the lowest few. The free molecule is the lowest of up to four conformers, with its chain extended.", "known_errors": "This kind of calculation missed our marks against measured monolayers, each of which was compared at its measured density, or else at the one with the lowest energy per molecule. For 33 layers the change of work function was off by 0.5 to 0.6 eV (69 to 87%, by the functional), mostly too negative, which is about as poor as guessing one value. Only 8 of those were measured from a clean face, and there rev-vdW-DF2 was off by 0.4 eV (56%). The tilts of 22 were off by 23° (109%), mostly too large. The thicknesses of 13 were off by 18%, and the densities of 18 by 19%, both mostly too small. The energies are unchecked. A second, harder search of 55 random layers found a packing over 0.1 eV lower for 3 of them, by up to 0.3 eV (16%). It moved their changes of work function, which depend strongly on the packing, by about 0.14 eV (12%) on average, and by up to 1.6 eV. Finer k-points moved 16 layers' energies by at most 0.02 eV (0.3% on average). The layer is a perfect crystal with at most three molecules in its cell, on a flat face. So small a cell can space the heads unevenly, which overstates a layer's crowding. A real layer has disordered chains, domains and pinholes, and may rebuild the face, as thiolates do on Cu, Ag and Au by binding adatoms. The search started from the stated form of the head, with acidic protons free to move, so another form may be lower. No barrier to forming the layer, or to its falling apart, was calculated. The energies leave out the entropy that a gas loses on binding, and any solvent, so they don't by themselves say which density forms. ", "face": {"name": "bare Nb(110)", "made": "The slab was cut from the bulk crystal, with 4 atomic layers. The lowest 2 are held at the bulk's places. It keeps the lattice constants of r²SCAN+rVV10, and was relaxed again in each layer's own cell."}, "molecule": {"formula": "C₈H₁₈S", "smiles": "SCCCCCCCC", "R": "octyl"}, "equation": "R–SH → RS* + ½ H₂", "notation": "* marks what is on the face, and a negative energy is downhill from the clean face and the gas. A tilt is from the face's normal, and the thickness runs from the clean face's highest atom to each molecule's highest, both other than H, and is averaged over the cell's molecules. The change of work function is that of the vacuum level over the face, against that under the slab.", "layers": [{"molecules_per_nm²": 5.21, "area_per_molecule_Å²": 19.2, "molecules_in_the_cell": 2, "k_points": "6×8", "energy_of_the_equation_per_molecule_eV": {"rev-vdW-DF2": -3.14, "r²SCAN+rVV10": -3.38, "optB88-vdW": -3.35, "BEEF-vdW": -2.62}, "energy_per_area_in_rev-vdW-DF2_eV_per_nm²": -16.3, "change_of_work_function_eV": {"rev-vdW-DF2": -2.33, "r²SCAN+rVV10": -2.5, "optB88-vdW": -2.29, "BEEF-vdW": -2.22}, "work_function_of_the_clean_slab_eV": {"rev-vdW-DF2": 4.7, "r²SCAN+rVV10": 4.68, "optB88-vdW": 4.72, "BEEF-vdW": 4.69}, "tilt_of_each_tail_degrees": [27, 31], "thickness_Å": 11.1, "gauche_bonds_within_the_cell's_tails": 0, "each_molecule's_bonds_to_the_face_Å": ["S–Nb 2.42, S–Nb 2.49, S–Nb 2.65, S–Nb 2.72", "S–Nb 2.44, S–Nb 2.47, S–Nb 2.52"], "packings_relaxed_with_the_potential": 80, "DFT's_other_packings_above_it_eV_per_molecule": [0.0, 0.01]}, {"molecules_per_nm²": 4.34, "area_per_molecule_Å²": 23.0, "molecules_in_the_cell": 1, "k_points": "8×10", "energy_of_the_equation_per_molecule_eV": {"rev-vdW-DF2": -3.35, "r²SCAN+rVV10": -3.59, "optB88-vdW": -3.54, "BEEF-vdW": -2.97}, "energy_per_area_in_rev-vdW-DF2_eV_per_nm²": -14.6, "change_of_work_function_eV": {"rev-vdW-DF2": -2.13, "r²SCAN+rVV10": -2.27, "optB88-vdW": -2.1, "BEEF-vdW": -2.02}, "work_function_of_the_clean_slab_eV": {"rev-vdW-DF2": 4.68, "r²SCAN+rVV10": 4.68, "optB88-vdW": 4.71, "BEEF-vdW": 4.68}, "tilt_of_each_tail_degrees": [38], "thickness_Å": 10.2, "gauche_bonds_within_the_cell's_tails": 0, "each_molecule's_bonds_to_the_face_Å": ["S–Nb 2.44, S–Nb 2.44, S–Nb 2.74, S–Nb 2.76"], "packings_relaxed_with_the_potential": 59, "DFT's_other_packings_above_it_eV_per_molecule": [0.02, 0.02]}, {"molecules_per_nm²": 3.72, "area_per_molecule_Å²": 26.9, "molecules_in_the_cell": 2, "k_points": "4×9", "energy_of_the_equation_per_molecule_eV": {"rev-vdW-DF2": -3.34, "r²SCAN+rVV10": -3.57, "optB88-vdW": -3.51, "BEEF-vdW": -2.98}, "energy_per_area_in_rev-vdW-DF2_eV_per_nm²": -12.4, "change_of_work_function_eV": {"rev-vdW-DF2": -1.9, "r²SCAN+rVV10": -2.04, "optB88-vdW": -1.87, "BEEF-vdW": -1.79}, "work_function_of_the_clean_slab_eV": {"rev-vdW-DF2": 4.7, "r²SCAN+rVV10": 4.68, "optB88-vdW": 4.71, "BEEF-vdW": 4.68}, "tilt_of_each_tail_degrees": [50, 43], "thickness_Å": 9.3, "gauche_bonds_within_the_cell's_tails": 0, "each_molecule's_bonds_to_the_face_Å": ["S–Nb 2.43, S–Nb 2.45, S–Nb 2.76, S–Nb 2.76", "S–Nb 2.43, S–Nb 2.45, S–Nb 2.73, S–Nb 2.78"], "packings_relaxed_with_the_potential": 78, "DFT's_other_packings_above_it_eV_per_molecule": [0.05, 0.13]}], "between_the_densities": {"molecules_per_nm²_with_the_lowest_energy_per_molecule": {"rev-vdW-DF2": 4.34, "r²SCAN+rVV10": 4.34, "optB88-vdW": 4.34, "BEEF-vdW": 3.72}, "one_density_is_within_0.05_eV_of_the_lowest_in_every_method": true, "energy_of_each_added_molecule_eV": {"from 3.72 to 4.34 per nm²": {"rev-vdW-DF2": -3.4, "r²SCAN+rVV10": -3.7, "optB88-vdW": -3.7, "BEEF-vdW": -2.9}, "from 4.34 to 5.21 per nm²": {"rev-vdW-DF2": -2.1, "r²SCAN+rVV10": -2.3, "optB88-vdW": -2.4, "BEEF-vdW": -0.9}}, "note": "An added molecule's energy is a small difference between two layers, which magnifies their errors several times."}, "structure_of_one_layer": {"molecules_per_nm²": 4.34, "cell_Å": [[0.951, 5.379, 0.0], [-3.804, 2.69, 0.0], [0.0, 0.0, 36.0]], "atoms_Å": ["Nb -2.85 4.03 1.00 held", "Nb -1.90 5.38 3.33 held", "Nb -1.93 1.30 5.64", "Nb -1.02 2.58 7.91", "Nb 0.00 4.03 1.00 held", "Nb 0.00 0.00 3.33 held", "Nb -2.82 4.07 5.64", "Nb -1.90 5.38 8.12", "Nb -1.90 1.34 1.00 held", "Nb -0.95 2.69 3.33 held", "Nb -0.00 4.03 5.69", "Nb 0.07 0.11 7.92", "S -3.80 6.71 9.58", "C -4.01 6.76 11.43", "C -4.01 8.19 11.96", "C -4.42 8.24 13.43", "C -4.44 9.65 14.02", "C -4.90 9.69 15.47", "C -4.92 11.09 16.08", "C -5.39 11.11 17.54", "C -5.38 12.52 18.14", "H -3.20 6.15 11.86", "H -4.97 6.26 11.61", "H -4.70 8.80 11.35", "H -3.00 8.64 11.82", "H -3.73 7.61 14.04", "H -5.42 7.78 13.55", "H -5.11 10.29 13.40", "H -3.43 10.10 13.93", "H -5.91 9.24 15.55", "H -4.24 9.03 16.08", "H -3.90 11.53 16.02", "H -5.57 11.74 15.47", "H -4.75 10.44 18.14", "H -6.41 10.69 17.59", "H -6.02 13.20 17.57", "H -5.73 12.51 19.18", "H -4.36 12.94 18.14"]}, "run_times": ["rev-vdW-DF2 relaxation of a molecule in VASP, with the learned potential PET-MAD-S choosing the steps, 2 runs (27 atoms): 268 to 273 s each on 32 vCPUs (AMD EPYC).", "single points of a molecule in VASP, in rev-vdW-DF2, optB88-vdW, BEEF-vdW (27 atoms): 271 s on 32 vCPUs (AMD EPYC).", "single points of a molecule in VASP, in r²SCAN+rVV10 (27 atoms): 659 s on 32 vCPUs (AMD EPYC).", "rev-vdW-DF2 relaxation of a molecule in VASP, with the learned potential PET-MAD-S choosing the steps (2 atoms): 160 s on 8 vCPUs (AMD EPYC).", "single points of a molecule in VASP, in rev-vdW-DF2, optB88-vdW, BEEF-vdW (2 atoms): 206 s on 8 vCPUs (AMD EPYC).", "single points of a molecule in VASP, in r²SCAN+rVV10 (2 atoms): 183 s on 8 vCPUs (AMD EPYC).", "search over packings with the learned potential PET-MAD-S and D3, 2 runs (72 to 80 atoms): 345 to 454 s each on 32 vCPUs (AMD EPYC).", "rev-vdW-DF2 relaxation in VASP, with the learned potential PET-MAD-S choosing the steps, 7 runs (72 to 80 atoms): 2,197 to 6,223 s each on 32 vCPUs (AMD EPYC).", "rev-vdW-DF2 relaxation in VASP, with the learned potential PET-MAD-S choosing the steps, 12 runs (12 to 38 atoms): 905 to 2,137 s each on 16 vCPUs (AMD EPYC).", "single points in VASP, in rev-vdW-DF2, optB88-vdW, BEEF-vdW, 5 runs (72 to 80 atoms): 1,701 to 7,485 s each on 32 vCPUs (AMD EPYC, Intel Xeon).", "single points in VASP, in rev-vdW-DF2, optB88-vdW, BEEF-vdW, 7 runs (12 to 38 atoms): 1,882 to 5,253 s each on 16 vCPUs (AMD EPYC).", "single points in VASP, in r²SCAN+rVV10, 6 runs (12 to 80 atoms): 1,956 to 6,607 s each on 32 vCPUs (AMD EPYC).", "single points in VASP, in rev-vdW-DF2, with spin, 2 runs (72 to 80 atoms): 657 to 1,042 s each on 32 vCPUs (AMD EPYC).", "search over packings with the learned potential PET-MAD-S and D3 (38 atoms): 152 s on 16 vCPUs (Intel Xeon).", "single points in VASP, in rev-vdW-DF2, with spin (38 atoms): 984 s on 16 vCPUs (AMD EPYC)."]}